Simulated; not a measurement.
{"film": "amorphous InGaZnO₄", "defect": "one F in place of an O", "series": "F atoms in place of O in amorphous InGaZnO₄, from site to site", "method": "Plane-wave PAW DFT in our DFT code, at the one k-point (¼, ¼, ¼) and at the film's own fixed lattice. r²SCAN found the structures, with the middle of a smooth cutoff at 330 eV in the searches and then at 540 eV. HSE06, DD-PBE0 and HISS are single points at those structures, at 510 eV. DD-PBE0 has 1/ε∞ = 0.276 of exact exchange, by the film's calculated ε∞, and HISS is a double range-separated hybrid. An even number of electrons was relaxed without spin, and then tested for a lower magnetic state in r²SCAN, but not in the hybrids. \"HSE06, relaxed\" is no single point, but has each structure converged again in HSE06. At each charge DFT relaxed starting structures about the site. Where a first round of those gave a form of the wanted sort, with an even number of electrons, a learned potential proposed more. The lowest form of that sort was taken, which needn't be the lowest in the cell. Where hops were searched, it then settled, step by step, into any lower minimum that it reaches with its charge kept, either over less than 0.2 eV or, if that minimum is no hop away, by a way no higher than its lowest hop. The film wasn't annealed about it. At +1 it's the ion F⁻ at the chosen O's site, or within 2.5 Å of it. At −1, r²SCAN searched for a form that traps two further electrons on metals, of which one lies within 4.2 Å of that site or of the ion. Where there is none, or the level (+1/−1) lies over the conduction edge, it's a shallow donor as far as this search shows, and any such trap is at most metastable. Its starts had the ion at or beside its site, so that form and level are for an ion that has had no time to diffuse away. Parting into a neutral vacancy and a distant ion is often lower, and is estimated apart, where both were calculated. That adds the vacancy's formation energy to that of the added ion that is its cell's lowest in r²SCAN, with no interaction or barrier. Charge 0 wasn't searched, since all three traps of one electron that we tested gave it to the band in a larger cell. A hop moves the defect by over 1.5 Å, or changes which anions are bonded to each other. It keeps its charge all the way, and in r²SCAN has a barrier back of at least 0.15 eV. Ways on which the charge leaves for a band weren't aimed at, and don't count. A move of under 2.5 Å counts only if the ion both loses a metal and gains one. Changing places with an O was hardly searched. A hop may only cross the void that it's in, and leaving that can take several times as much, so the lowest doesn't show how mobile it is. Its hops were aimed at places between the film's atoms. Most leave its own site vacant, though an O may move in. Those by way of a second vacancy, which may be far lower, weren't searched. A hop's barrier is r²SCAN's highest saddle over the start, with no zero-point energy or correction for images. Where it has several, those within 0.1 eV of that one were tested too, and some lower ones, as where its prefactor is large. Its rate adds the waiting time over any of them that lengthens the wait by a quarter or more in some method. An untested one may still be the slowest. A rate is along that one way, and counts no time in any minimum but the start. A hop's end may fall further. A single hop may be undone, so these aren't the activation energies of diffusion. Climbing-image nudged elastic bands (NEBs) ran towards the likeliest neighbouring minima. A saddle was sought at each hump, and any that converged was relaxed down both sides, until saddles, or NEBs with no hump, joined the two ends, or a few rounds had run. The lowest hops found are given, with each sort of end in turn. Rates are from harmonic transition-state theory with quantum modes and no thermal expansion, times Skodje and Truhlar's tunnelling factor for a parabolic barrier. A prefactor is one saddle's rate divided by exp(−barrier/kT), so it includes the zero-point energy, which the barrier leaves out. Every method's rate has r²SCAN's prefactor, in which any other mode within 15 cm⁻¹ of zero counts as 15. The modes are the whole cell's, at the lower cutoff. Structures and charges are r²SCAN's. A way that was still unjoined after a few rounds of NEBs was dropped, unless those put it under every joined hop, in which case more were run. In, Ga and Zn count as bonded to O, F or N within 2.65, 2.35 and 2.5 Å, and to Cl within 0.35 more. Two anions are bonded within 2.1 Å, or 2.3 with Cl. A metal's count of O leaves out an added O₂. Its bond to O is broken or made if it passes that length by 0.15 Å on both sides.", "film's_making": "The film is modelled by 8 cubic, periodic and stoichiometric cells of 168 atoms, with no surface and no hydrogen of their own. A learned potential cooled each from a melt, at 10 K/ps from 1,900 to 700 K, at no pressure. r²SCAN relaxed the cells to zero pressure, though a cube keeps a shear stress of about 1 GPa, and aged them: it put a vacancy (neutral, and +2) or a proton at each O, or a hydride beside each metal atom, relaxed, undid that and relaxed again, and kept any form that was over 0.04 eV lower with no O–O or metal–metal bond. A wider search can still find lower ones. A sputtered or ALD film isn't made so, and its structure may differ.", "known_errors": "At 14 sites of seven such defects in two compositions, r²SCAN's search was repeated with about twice the starts and paths. Two, of F and Cl in an O's place, found lower starts and hadn't ended. Of the others' 14 lowest barriers, eight stayed within 0.05 eV, and six fell, by 3 to 23%, so a lower hop is often missed. Converged again in cells four times as large, in r²SCAN at the lower cutoff, 13 barriers moved by 0.06 eV (root mean square; 4% of their mean), and one of them by about 20%. Another, which moves 26 atoms, didn't converge there. At the same structures, 94 r²SCAN barriers, none of them O₂'s, differed in VASP by 0.05 eV (root mean square; 4% of their mean), and the oxide ion's by 9%. Against the RPA at the same structures, 131 barriers of F, Cl, N₂ and the oxide ion differed by 8% in r²SCAN, 4% in HSE06, 5% in DD-PBE0 and 14% in HISS (root mean squares, over their mean of 1.3 eV). These defects' prefactors weren't tested, and nor was the harmonic approximation.", "lab_check": "We know of no measured barrier or rate that is surely this defect's, so these values are unchecked.", "cell": {"atoms": "In24 Ga24 Zn24 O96", "side_Å": 12.96, "film's_density_g/cm³": 5.84}, "site": "cell 4, site 162 (InGaZn), an O that was chosen at random, apart from its cell's others", "charges": [{"charge": "+1", "start": {"it_is": "a fluoride ion", "its_anions": [{"atom": "F", "its_metals_(and_how_many_O_each_has)": "Ga at 1.91 Å (3 O), Zn at 2.29 Å (4 O), In at 2.50 Å (5 O)", "Bader_charge_e": -0.81}]}, "search": "36 relaxations at neighbouring places, 28 NEBs and 35 saddles, some of which may be the same", "hops": [{"hop": "F moves to another place", "its_move_Å": 3.9, "its_metals": {"kept": "none", "lost": "InGaZn", "gained": "In2Zn"}, "from_its_site_at_the_start_and_the_end_Å": [0.2, 3.7], "an_O_ends_within_1_Å_of_where_it_was": false, "saddles_on_the_way": 2, "film's_change": {"furthest_move": "F by 3.90 Å", "move_over_0.5_Å": "1 F, 1 O and 2 Ga", "bonds_broken": "1 In–O and 1 Ga–O", "bonds_made": "1 In–O, 2 Ga–O and 1 Zn–O"}, "saddle": {"its_unstable_mode_moves_most": "F", "its_anions": [{"atom": "F", "its_metals_(and_how_many_O_each_has)": "Ga at 1.89 Å (4 O), In at 2.12 Å (4 O)", "Bader_charge_e": -0.81}], "atoms_within_3.5_Å_of_the_moving_F_xyz": "F 0.00 0.00 0.00; Ga -1.29 0.99 -0.96; In 1.04 -1.27 1.35; Ga 0.11 -1.65 -1.75; O -0.54 -0.06 -2.35; O 1.48 -1.94 -0.53; O -1.65 1.62 0.95; O 0.16 0.29 2.57; Zn 0.21 2.04 1.67; O 1.49 2.70 0.41; O -0.64 -2.34 1.97; In -2.01 0.16 2.57; O -2.99 0.31 -1.32; O -1.37 2.79 -1.25; O -1.06 -3.02 -1.12", "imaginary_wavenumber_cm⁻¹": 131}, "end": {"it_is": "a fluoride ion", "its_anions": [{"atom": "F", "its_metals_(and_how_many_O_each_has)": "In at 2.08 Å (4 O), In at 2.24 Å (5 O), Zn at 2.29 Å (4 O)", "Bader_charge_e": -0.8}]}, "end_over_the_start_eV": {"r²SCAN": 1.17, "HSE06": 1.31, "DD-PBE0": 1.34, "HISS": 1.52, "HSE06, relaxed": 1.31}, "barrier_eV": {"r²SCAN": 1.46, "HSE06": 1.55, "DD-PBE0": 1.57, "HISS": 1.71, "HSE06, relaxed": 1.56}, "barrier's_range_across_methods": {"eV": 0.25, "percent_of_their_mean": 16}, "zero-point_change_eV": -0.03, "rates": {"100 °C": {"prefactor_THz": 43.0, "log10_of_the_rate_per_second": {"r²SCAN": -6.1, "HSE06": -7.4, "DD-PBE0": -7.6, "HISS": -9.5, "HSE06, relaxed": -7.4}, "range_in_decades": 3.4}, "250 °C": {"prefactor_THz": 38.0, "log10_of_the_rate_per_second": {"r²SCAN": -0.5, "HSE06": -1.4, "DD-PBE0": -1.6, "HISS": -2.9, "HSE06, relaxed": -1.4}, "range_in_decades": 2.4}, "400 °C": {"prefactor_THz": 37.0, "log10_of_the_rate_per_second": {"r²SCAN": 2.6, "HSE06": 1.9, "DD-PBE0": 1.8, "HISS": 0.7, "HSE06, relaxed": 1.9}, "range_in_decades": 1.9}}}], "barriers_of_the_other_hops_that_were_found,_in_r²SCAN_at_the_lower_cutoff_eV": [1.85, 2.9, 3.42]}], "note_on_the_runs": "A run of rough relaxations has up to four, with the time of all and the steps of the longest.", "run_times": ["rough r²SCAN relaxations of a search, in our DFT code, 10 runs (168 atoms): 276 to 3,202 s each on 4 vCPUs (AMD EPYC, Intel Xeon).", "rough r²SCAN bands, with their saddles and descents, in our DFT code, 28 runs (168 atoms): 260 to 10,127 s each on 4 vCPUs (AMD EPYC, Intel Xeon).", "r²SCAN saddle search and single point, in our DFT code (168 atoms): 513 s on 8 vCPUs (Intel Xeon).", "single points in HSE06, DD-PBE0, HISS, with the search for lower states, in our DFT code, 2 runs (168 atoms): 43 to 52 s each on one H100.", "HSE06 saddle search and single point, in our DFT code (168 atoms): 29 s on one H100.", "r²SCAN relaxation and single point, in our DFT code (168 atoms): 415 s on 8 vCPUs (Intel Xeon).", "HSE06 relaxation and single point, in our DFT code (168 atoms): 32 s on one H100.", "the whole cell's rough r²SCAN force constants, by finite differences, in our DFT code, 2 runs (168 atoms): 216 to 258 s each on one H100."]}